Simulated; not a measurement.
{"formula": "Y3NiIn3Ga2", "space_group": "P-62m", "property": "plasma frequency and Fermi velocity", "method": {"name": "r²SCAN", "program": "The DFT code and BoltzTraP2 26.3.1", "known_error": "In our tests on 28 metals, its plasma frequencies missed the measured ones by 13% in the median and were mostly too high, most of all in the magnets Fe and FeSn, at 1.7 and 2.6 times the measured."}, "notes": ["BoltzTraP2 interpolated the bands from 231 irreducible k-points. The sums over the Fermi surface are at 300 K, without spin–orbit coupling. The plasma frequency is Drude's, unscreened. All electrons are taken to have one mean free path λ, which isn't calculated. Correlations that make electrons heavier are left out."], "values": {"plasma_frequency_eV": 2.42, "rms_fermi_velocity_1e5_m_per_s": 4.18, "resistivity_times_mean_free_path_1e-16_ohm_m2": 36.5, "lowest_plasma_frequency_eV": 2.4, "highest_plasma_frequency_eV": 2.44, "resistivity_times_mean_free_path_along_best_axis_1e-16_ohm_m2": 33.9, "resistivity_times_mean_free_path_along_worst_axis_1e-16_ohm_m2": 38.0}, "structure": {"cell": {"a": 7.196, "c": 4.316}, "sites": [["Y", "3f", 0.4057, 0, 0], ["Ni", "1a", 0, 0, 0], ["In", "3g", 0.7567, 0, 0.5], ["Ga", "2d", "1/3", "2/3", 0.5]], "relaxed_in": "r²SCAN", "starting_structure": "a guess, made by putting other elements into another crystal's structure, and relaxing or resizing it with learned potentials"}, "ground_state": {"method": "r²SCAN", "program": "dft", "energy_above_hull_meV_per_atom": 0, "magnetic_order": "none"}, "notes_on_the_results": {"notes": ["The plasma frequency is 2.44 eV in the ab plane and 2.40 along c, with a root mean square of 2.42. On their own k-mesh, these sums have 0.28 states per eV and atom at the Fermi level.", "The resistivity times λ is 38.0 × 10⁻¹⁶ Ω m² in the ab plane and 33.9 along c, with a harmonic mean of 36.5."]}, "run_times": {"this_property": ["r²SCAN single point with band energies, 2 runs (9 atoms, 324 k-points): 26 s (bands at 48 k-points) and 32 s (bands at 96 k-points) on 4 vCPUs (AMD EPYC).", "r²SCAN single point with band energies, 3 runs (9 atoms, 324 k-points): from 16 s (bands at 231 k-points) to 20 s (bands at 320 k-points) on 16 vCPUs (AMD EPYC), summing to 52 s.", "BoltzTraP2, band interpolation and Boltzmann transport, 3 runs (9 atoms, 6 bands): from 3 s (48 irreducible k-points) to 4 s (231 irreducible k-points) on 4 vCPUs (Intel Xeon), summing to 11 s.", "Together these used 18 vCPU-minutes."]}}